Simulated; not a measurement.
{"series": "Pairs of Ti on a site of Mg with a defect on a site of O in rock-salt MgO, at the charge +1", "what_changes": "the partner", "about": "These values are gathered from the members' own records, and the series may have further members that aren't given here. A pair of members is compared in the methods that have both. The methods disagree on it if two put it in opposite orders, each by more than any stated margin, and it's otherwise too close to tell if one is within that margin. Signs are counted likewise. A percentage is null where the mean size is within the margin. Agreement between methods doesn't show that they're right.", "quantities": [{"quantity": "the relaxation volume with the Fermi level tied to the conduction band's edge, in Å³", "methods_and_checks": ["Plane-wave PAW DFT, from supercells' stresses, with each method on its own lattice. Against measurements, and as a share of their mean size, HSE06 missed the volumes of 12 dopants in Si, Ge, GaAs and diamond by 20% on average, the pressure shifts of 16 levels in Si, Ge, GaAs and InP by 19%, and the traceless dipoles of 6 defects in Si and diamond by 26%, with every clear sign right. Most of those levels' shifts are largely the band's own. No other host was checked, and so no oxide or nitride."], "members": [{"member": "F on a site of O", "HSE06": 15.8, "DD-r²SCAN": 15.9, "r²SCAN": 15.3}, {"member": "N on a site of O", "HSE06": 12.9, "DD-r²SCAN": 13.2, "r²SCAN": 12.7}, {"member": "a vacancy of O", "HSE06": 13.7, "DD-r²SCAN": 13.9, "r²SCAN": 13.3}], "agreement": {"margin": 0.7, "all methods": {"on_each_member's_sign": {"agree": 3, "disagree": 0}, "on_each_pair's_order": {"agree": 2, "disagree": 0, "too_close_to_tell": 1}}, "DD-r²SCAN against HSE06": {"on_each_member's_sign": {"agree": 3, "disagree": 0}, "on_each_pair's_order": {"agree": 2, "disagree": 0, "too_close_to_tell": 1}, "mean_difference": 0.2, "mean_absolute_difference_as_percent_of_the_mean_size": 1.4, "mean_absolute_difference_in_changes_between_members_as_percent_of_their_mean_size": 6.9}, "r²SCAN against HSE06": {"on_each_member's_sign": {"agree": 3, "disagree": 0}, "on_each_pair's_order": {"agree": 2, "disagree": 0, "too_close_to_tell": 1}, "mean_difference": -0.367, "mean_absolute_difference_as_percent_of_the_mean_size": 2.6, "mean_absolute_difference_in_changes_between_members_as_percent_of_their_mean_size": 10.3}}}]}